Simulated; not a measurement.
{"property": "nucleation of a metal on a surface: a small cluster, flat against heaped", "metal": "Ni", "atoms": 3, "substrate": "β-Si₃N₄(10-10) with 4.5 NH₂ and 4.5 NH per nm²", "series": ["Ni clusters on β-Si₃N₄(10-10) with 4.5 NH₂ and 4.5 NH per nm², by the number of atoms", "Clusters of 3 atoms on β-Si₃N₄(10-10) with 4.5 NH₂ and 4.5 NH per nm², by the metal", "Clusters of 3 Ni atoms, by the substrate"], "slab": "The slab was cut from the bulk crystal, with six planes of Si. Its lowest layers are held at the bulk's places, and their cut bonds are capped with H. Its top was annealed with the learned potential PET-MAD-S 1.6, and r²SCAN+rVV10 then chose among several forms. Its cell has 120 atoms.", "method": "Plane-wave PAW DFT, with a dipole correction, a 2×2 k-mesh and 0.03 eV of Gaussian smearing, from which the energies are extrapolated to none. r²SCAN+rVV10 (cutoff 510 eV) chose the structures. PBEsol (510 eV) and rev-vdW-DF2 (510 eV) relaxed those again wherever they give a value, with no wider search. All are on r²SCAN+rVV10's lattice. In the DFT code each final energy had a search for lower electronic states with collinear spins, which doesn't try every magnetic order. There is no spin–orbit, zero-point or thermal term, and no vibrations were calculated. The free atom is in each method's lowest state, which needn't be the real atom's.", "search": "The learned potentials PET-MAD-S v1.6.0 and PET-OMat-S v1.0.0 (with D3) and a third one relaxed 474 random, grown and altered starts, some of them as deep as the lone adatom, and any that split or came within 4.3 Å of its periodic image was dropped. r²SCAN+rVV10 at 450 eV on a 1×1 k-mesh shifted off Γ began to relax 32 of their low structures, and went on with 4, of which 3 had the full settings. A potential also chose some of the relaxations' steps, but every structure here ends on DFT's own forces (at most 0.06 eV/Å, or 0.08 in the other relaxed methods).", "definitions": "A cluster is heaped if an atom sits on top of others, or stands over 1.2 Å above one and clearly further from the slab, so an upright one counts. Any other is called flat, and can be tilted, puckered or even three-dimensional. Either may be a saddle. One under which a bond of the slab has parted counts apart, as reacted. Reactions, alloying and defects weren't searched for. But for their difference, the energies are of the lower of flat and heaped, and a positive binding is a gain.", "known_errors": "This method missed our own marks against measurements. In r²SCAN+rVV10, dimers' binding on metals had a median error of 47% (0.09 eV; always guessing the measured median gives 34%), too strong in 6 of 14, with the right sign in 10 of 11 changes over 0.1 eV. Lone atoms' binding, nearly all on metals, had a median error of 26% (0.53 eV; always guessing the measured median gives 15%), too strong in 21 of 26, with the right sign in 48 of 62 changes over 0.1 eV. Whether the flat cluster of six is the lower gave the observed wetting in 50 of 59 pairs, and wrongly said 'wets' in 9 and 'does not wet' in 0, while guessing that metals alone are wetted gets 50. No nitride, silica or passivated face was among these. A search of twice the effort from another seed, on 25 random pairs of this sort, ended over 0.1 eV lower for 8 of 129 structures and as much higher for 1 (by at most 1.2 eV, or 11% of that one's binding against free atoms). It found 6 forms that the first hadn't, and missed 3. With a denser mesh (and a metal one layer thicker) or a wider sheet, the binding per atom of 12 clusters of four against free atoms moved by at most 0.09 eV (2%). Heaped less flat moved by at most 0.11 eV (10% of its mean size), but for one case whose new search missed the lowest heap, by 2.0 eV.", "doubts": ["Some of these results are doubtful; see the notes after them."], "note": "Its flat form's atoms differ in height by 1.1 Å, so that form isn't a level layer.", "energies_eV": {"heaped less flat, for the whole cluster (positive if flat is lower)": {"r²SCAN+rVV10": 0.16, "PBEsol": 0.34, "rev-vdW-DF2": -0.04}, "binding per atom, against lone adatoms": {"r²SCAN+rVV10": 1.07, "PBEsol": 0.73, "rev-vdW-DF2": 0.84}, "binding of the last atom, against a lone adatom": {"r²SCAN+rVV10": 1.78, "PBEsol": 1.78, "rev-vdW-DF2": 1.67}, "energy per atom over the bulk metal": {"r²SCAN+rVV10": 2.16, "PBEsol": 2.14, "rev-vdW-DF2": 2.05}, "binding per atom, against free atoms": {"r²SCAN+rVV10": 2.69, "PBEsol": 3.32, "rev-vdW-DF2": 2.83}}, "agreement_on_the_sign": {"heaped less flat, for the whole cluster (positive if flat is lower)": "too close to tell, as a value is within 0.05 eV of zero", "binding per atom, against lone adatoms": "all 3 methods agree"}, "structures_in_r²SCAN+rVV10": {"surface_cell_ang": [[11.56, 0.0], [-1.57, 11.45]], "flat": {"shape": "planar", "raised_atoms": 0, "distances_between_neighbours_ang": [2.28, 2.29, 2.33], "each_atom's_nearest_in_the_slab_ang": ["N 1.94", "N 1.99, N 2.14, Si 2.19", "N 2.16, N 2.22, N 2.45"], "heights_over_the_clean_slab's_highest_atom_but_H_ang": [0.11, 0.31, -0.78], "largest_move_of_a_slab_atom_but_H_ang": 1.38, "bader_charge_e": 0.13, "atoms'_Hirshfeld_moments_muB": [0.2, 0.6, 1.2], "moment_of_the_cell_muB": 2.0, "highest_filled_and_lowest_empty_level_on_the_mesh_from_the_vacuum_eV": [-2.82, -1.76], "binding_within_the_cluster_lifted_off_and_frozen_eV": 4.42, "binding_of_that_frozen_cluster_to_the_slab_eV": 3.65, "distance_to_its_periodic_image_ang": 9.5, "atoms_from_its_middle_ang": ["Ni 1.19 -0.50 0.23", "Ni -0.28 1.23 0.43", "Ni -0.91 -0.73 -0.66"], "nearest_slab_atoms_ang": ["N 3.12 -0.70 0.17", "N -1.23 2.95 0.15", "N 1.59 2.29 0.32", "N 0.06 0.16 -2.37", "Si 1.14 1.32 -1.24", "N -2.62 -0.70 -2.09", "N -0.42 -2.63 -2.12", "H -0.72 3.65 0.67", "H 3.57 0.09 0.63", "Si -1.56 0.52 -2.80", "H -3.30 -0.20 -1.51", "H 3.59 -1.54 0.51", "H -2.21 3.05 0.42", "H 2.22 1.93 1.02", "H 0.04 -3.13 -1.37", "Si 0.63 -1.41 -2.79", "Si 3.26 -0.57 -1.60", "H 1.61 3.30 0.30", "Si -1.07 3.19 -1.61", "N 2.26 -1.78 -2.32", "N 0.54 2.86 -2.04", "N 2.74 0.99 -2.02"]}, "heaped": {"shape": "planar", "raised_atoms": 1, "distances_between_neighbours_ang": [2.17, 2.24, 2.27], "each_atom's_nearest_in_the_slab_ang": ["H 2.51", "N 1.94", "N 2.07, N 2.07, H 2.37"], "heights_over_the_clean_slab's_highest_atom_but_H_ang": [1.39, 0.58, -0.77], "largest_move_of_a_slab_atom_but_H_ang": 0.33, "bader_charge_e": -0.07, "atoms'_Hirshfeld_moments_muB": [0.8, 0.5, 0.8], "moment_of_the_cell_muB": 2.0, "highest_filled_and_lowest_empty_level_on_the_mesh_from_the_vacuum_eV": [-2.52, -1.6], "binding_within_the_cluster_lifted_off_and_frozen_eV": 4.52, "binding_of_that_frozen_cluster_to_the_slab_eV": 3.39, "distance_to_its_periodic_image_ang": 10.3, "atoms_from_its_middle_ang": ["Ni 0.50 0.60 0.99", "Ni -0.85 -0.99 0.18", "Ni 0.35 0.38 -1.17"], "nearest_slab_atoms_ang": ["N -2.07 -2.41 -0.35", "N 1.41 -0.63 -2.63", "N -0.79 1.29 -2.63", "H -1.42 1.74 -1.97", "H 1.95 -1.19 -1.98", "H -1.73 -3.31 -0.02", "H -3.02 -2.21 -0.01", "H 1.98 2.26 -0.17", "H -3.43 -0.23 0.08", "H 0.29 -3.44 0.08", "Si -2.03 -2.35 -2.10", "N 1.89 2.16 -2.88", "Si 2.46 0.60 -3.31", "Si 0.26 2.51 -3.31", "Si -1.72 0.22 -3.65", "Si 0.48 -1.69 -3.65", "N -2.64 -0.82 -2.63", "N -0.43 -2.74 -2.64"]}}, "lone_adatom": {"binding_against_the_free_atom_eV": {"r²SCAN+rVV10": 1.61, "PBEsol": 2.59, "rev-vdW-DF2": 1.99}, "in_r²SCAN+rVV10": {"each_atom's_nearest_in_the_slab_ang": ["N 1.95, N 1.95, H 2.00"], "heights_over_the_clean_slab's_highest_atom_but_H_ang": [-0.9], "largest_move_of_a_slab_atom_but_H_ang": 0.9, "bader_charge_e": 0.07, "atoms'_Hirshfeld_moments_muB": [0.0], "moment_of_the_cell_muB": 0.0, "highest_filled_and_lowest_empty_level_on_the_mesh_from_the_vacuum_eV": [-2.56, -0.88]}}, "free_atom's_unpaired_electrons": {"r²SCAN+rVV10": 2.0, "PBEsol": 2.0, "rev-vdW-DF2": 2.0, "HSE06+D3(BJ)": 2.0}, "bulk_metal_cohesive_energy_eV": {"r²SCAN+rVV10": 4.85, "PBEsol": 5.46, "rev-vdW-DF2": 4.88}, "clean_slab_in_r²SCAN+rVV10": {"band_edges_from_the_vacuum_on_a_2x2_mesh_through_Gamma_eV": [-4.8, -0.71]}, "other_runs": "Those of the lone adatom, the clean slab and the other references are in this pair's record of two atoms, and each smaller cluster's in its own.", "notes_on_the_results": {"doubts": ["Under the lone adatom, a slab atom over 4.5 Å away moved by 1.2 Å, so its energy may include a change of the surface itself.", "The lone adatom lies 0.9 Å below the slab's highest atom but H, and so in the surface or a hollow of it.", "Under the heaped cluster of 2, a slab atom over 4.5 Å away moved by 0.9 Å, so its energy may include a change of the surface itself.", "An atom of the heaped cluster of 2 lies 0.9 Å below the slab's highest atom but H, and so in the surface or a hollow of it.", "Under the flat cluster, a slab atom over 4.5 Å away moved by 1.1 Å, so its energy may include a change of the surface itself.", "An atom of the flat cluster lies 0.8 Å below the slab's highest atom but H, and so in the surface or a hollow of it.", "Under the heaped cluster, a slab atom over 4.5 Å away moved by 1.3 Å, so its energy may include a change of the surface itself.", "An atom of the heaped cluster lies 0.8 Å below the slab's highest atom but H, and so in the surface or a hollow of it.", "With 2 Ni a reacted structure lies lower in r²SCAN+rVV10, so the intact ones that the energies use are only metastable.", "The program questioned the state or energy of the lone adatom in HSE06+D3(BJ) (dispersion_reference_change) and the free atom in rev-vdW-DF2 (unconfirmed_state)."]}, "run_times": ["relaxations with a learned potential, and not DFT, 4 runs (123 atoms): 1 to 35 s each on one shared H100.", "search for a cluster's structures on the learned potential PET-MAD-S v1.6.0 (123 atoms): 939 s on 8 vCPUs (Intel Xeon).", "search for a cluster's structures on the learned potential PET-OMat-S v1.0.0 (123 atoms): 702 s on 8 vCPUs (Intel Xeon).", "r²SCAN+rVV10 points of a first look at a cluster, in the DFT code, 10 runs (123 atoms): 11 to 27 s each on one H100.", "r²SCAN+rVV10 points of a first look at a cluster (first steps chosen on PET-MAD-S v1.6.0, corrected to them), in the DFT code, 12 runs (123 atoms): 21 to 37 s each on one H100.", "r²SCAN+rVV10 points of a first look at a cluster (first steps chosen on PET-OMat-S v1.0.0, corrected to them), in the DFT code, 9 runs (123 atoms): 18 to 30 s each on one H100.", "r²SCAN+rVV10 points that relax a cluster (first steps chosen on PET-MAD-S v1.6.0, corrected to them), in the DFT code, 2 runs (123 atoms): 21 to 22 s each on one H100.", "r²SCAN+rVV10 points that relax a cluster, in the DFT code, 2 runs (123 atoms): 13 s each on one H100.", "r²SCAN+rVV10 points that relax a cluster, with the search for lower states (first steps chosen on PET-MAD-S v1.6.0, corrected to them), in the DFT code, 2 runs (123 atoms): 31 to 37 s each on one H100.", "r²SCAN+rVV10 points that relax a cluster, with the search for lower states, in the DFT code (123 atoms): 59 s on one H100.", "search for a cluster's structures at the lone adatom's depth, on the learned potential PET-MAD-S v1.6.0, 3 runs (123 atoms): 220 to 337 s each on 16 vCPUs (AMD EPYC).", "search for a cluster's structures at the lone adatom's depth, on the learned potential PET-OMat-S v1.0.0, 3 runs (123 atoms): 242 to 354 s each on 16 vCPUs (AMD EPYC).", "PBEsol points that relax a cluster, with the search for lower states (first steps chosen on PET-MAD-S v1.6.0, corrected to them), in the DFT code (123 atoms): 60 s on one H100.", "rev-vdW-DF2 points that relax a cluster, with the search for lower states (first steps chosen on PET-MAD-S v1.6.0, corrected to them), in the DFT code (123 atoms): 40 s on one H100.", "r²SCAN+rVV10 single points of a cluster lifted off its slab, with the search for lower states, in the DFT code, 2 runs (3 atoms): 16 to 22 s each on one H100.", "PBEsol points that relax a cluster, with the search for lower states, in the DFT code (123 atoms): 35 s on one H100.", "rev-vdW-DF2 points that relax a cluster, with the search for lower states, in the DFT code (123 atoms): 38 s on one H100."]}